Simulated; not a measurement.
{"property": "nucleation of a metal on a surface: a small cluster, flat against heaped", "metal": "Pd", "atoms": 4, "substrate": "monolayer MoS₂", "series": ["Pd clusters on monolayer MoS₂, by the number of atoms", "Clusters of 4 atoms on monolayer MoS₂, by the metal", "Clusters of 4 Pd atoms, by the substrate"], "slab": "It's one free-standing layer. Its cell has 48 atoms.", "method": "Plane-wave PAW DFT, with a dipole correction, a 2×2 k-mesh and 0.03 eV of Gaussian smearing, from which the energies are extrapolated to none. r²SCAN+rVV10 (cutoff 450 eV) chose the structures. PBEsol (420 eV) and rev-vdW-DF2 (420 eV) relaxed those again wherever they give a value, with no wider search. Each of these has its own lattice constant. HSE06+D3(BJ) (420 eV) gives single points on r²SCAN+rVV10's structures. In the DFT code each final energy had a search for lower electronic states with collinear spins, which doesn't try every magnetic order. There is no spin–orbit, zero-point or thermal term, and no vibrations were calculated. The free atom is in each method's lowest state, which needn't be the real atom's.", "search": "The learned potentials PET-MAD-S v1.6.0 and PET-OMat-S v1.0.0 (with D3) and a third one relaxed 450 random, grown and altered starts, and any that split or came within 4.3 Å of its periodic image was dropped. r²SCAN+rVV10 at 450 eV on a 1×1 k-mesh shifted off Γ began to relax 18 of their low structures, and went on with 8, of which 3 had the full settings. A potential also chose some of the relaxations' steps, but every structure here ends on DFT's own forces (at most 0.06 eV/Å, or 0.08 in the other relaxed methods).", "definitions": "A cluster is heaped if an atom sits on top of others, or stands over 1.2 Å above one and clearly further from the slab, so an upright one counts. Any other is called flat, and can be tilted, puckered or even three-dimensional. Either may be a saddle. One under which a bond of the slab has parted counts apart, as reacted. Reactions, alloying and defects weren't searched for. But for their difference, the energies are of the lower of flat and heaped, and a positive binding is a gain.", "known_errors": "This method missed our own marks against measurements. In r²SCAN+rVV10, dimers' binding on metals had a median error of 47% (0.09 eV; always guessing the measured median gives 34%), too strong in 6 of 14, with the right sign in 10 of 11 changes over 0.1 eV. Lone atoms' binding, nearly all on metals, had a median error of 26% (0.53 eV; always guessing the measured median gives 15%), too strong in 21 of 26, with the right sign in 48 of 62 changes over 0.1 eV. Whether the flat cluster of six is the lower gave the observed wetting in 50 of 59 pairs, and wrongly said 'wets' in 9 and 'does not wet' in 0, while guessing that metals alone are wetted gets 50. No nitride, silica or passivated face was among these. A search of twice the effort from another seed, on 25 random pairs of this sort, ended over 0.1 eV lower for 8 of 129 structures and as much higher for 1 (by at most 1.2 eV, or 11% of that one's binding against free atoms). It found 6 forms that the first hadn't, and missed 3. With a denser mesh (and a metal one layer thicker) or a wider sheet, the binding per atom of 12 clusters of four against free atoms moved by at most 0.09 eV (2%). Heaped less flat moved by at most 0.11 eV (10% of its mean size), but for one case whose new search missed the lowest heap, by 2.0 eV.", "doubts": ["Bulk Pd is magnetic in r²SCAN+rVV10, which the real metal isn't.", "Some of these results are doubtful; see the notes after them."], "energies_eV": {"heaped less flat, for the whole cluster (positive if flat is lower)": {"r²SCAN+rVV10": 0.06, "PBEsol": 0.1, "rev-vdW-DF2": -0.01, "HSE06+D3(BJ)": 0.29}, "binding per atom, against lone adatoms": {"r²SCAN+rVV10": 0.22, "PBEsol": 0.22, "rev-vdW-DF2": 0.21, "HSE06+D3(BJ)": 0.19}, "binding of the last atom, against a lone adatom": {"r²SCAN+rVV10": 0.37, "PBEsol": 0.37, "rev-vdW-DF2": 0.35}, "energy per atom over the bulk metal": {"r²SCAN+rVV10": 1.57, "PBEsol": 1.45, "rev-vdW-DF2": 1.48}, "binding per atom, against free atoms": {"r²SCAN+rVV10": 2.87, "PBEsol": 3.0, "rev-vdW-DF2": 2.55, "HSE06+D3(BJ)": 2.46}, "binding against two clusters, of 2 and 2 atoms": {"r²SCAN+rVV10": 0.63, "PBEsol": 0.6, "rev-vdW-DF2": 0.59, "HSE06+D3(BJ)": 0.53}}, "agreement_on_the_sign": {"heaped less flat, for the whole cluster (positive if flat is lower)": "too close to tell, as a value is within 0.05 eV of zero", "binding per atom, against lone adatoms": "all 4 DFT methods agree"}, "structures_in_r²SCAN+rVV10": {"surface_cell_ang": [[12.69, 0.0], [6.34, 10.99]], "flat": {"shape": "planar", "raised_atoms": 0, "distances_between_neighbours_ang": [2.85, 2.88, 2.89, 2.99, 2.99], "each_atom's_nearest_in_the_slab_ang": ["S 2.29, S 2.41, S 2.50", "S 2.25, S 2.45, S 2.45", "S 2.29, S 2.41, S 2.51", "S 2.31, S 2.31, S 2.44"], "heights_over_the_clean_slab's_highest_atom_but_H_ang": [1.52, 1.46, 1.53, 1.4], "largest_move_of_a_slab_atom_but_H_ang": 0.12, "bader_charge_e": 0.55, "atoms'_Hirshfeld_moments_muB": [0.0, 0.0, 0.0, 0.0], "moment_of_the_cell_muB": 0.0, "highest_filled_and_lowest_empty_level_on_the_mesh_from_the_vacuum_eV": [-5.09, -3.83], "binding_within_the_cluster_lifted_off_and_frozen_eV": 4.98, "binding_of_that_frozen_cluster_to_the_slab_eV": 6.49, "distance_to_its_periodic_image_ang": 8.6, "atoms_from_its_middle_ang": ["Pd -0.74 1.22 0.05", "Pd -2.20 -1.27 -0.02", "Pd 0.69 -1.25 0.05", "Pd 2.25 1.30 -0.08"], "nearest_slab_atoms_ang": ["S -0.76 -0.44 -1.53", "S 2.45 -0.55 -1.44", "S 0.75 2.39 -1.44", "S 4.02 2.32 -1.40", "S -4.01 -0.44 -1.44", "S -2.38 -3.26 -1.44", "S -2.42 2.32 -1.45", "S 0.80 -3.25 -1.45", "Mo 2.39 1.38 -2.99", "Mo -2.40 -1.39 -3.03", "Mo -0.81 1.41 -3.05", "Mo 0.82 -1.41 -3.05"]}, "heaped": {"shape": "three-dimensional", "raised_atoms": 1, "distances_between_neighbours_ang": [2.62, 2.62, 2.63, 2.98, 2.98, 2.99], "each_atom's_nearest_in_the_slab_ang": ["S 2.25, S 2.42, S 2.42", "S 2.25, S 2.41, S 2.42", "S 2.25, S 2.41, S 2.42", "S 3.42"], "heights_over_the_clean_slab's_highest_atom_but_H_ang": [1.42, 1.42, 1.42, 3.4], "largest_move_of_a_slab_atom_but_H_ang": 0.1, "bader_charge_e": 0.38, "atoms'_Hirshfeld_moments_muB": [0.0, 0.0, 0.0, 0.0], "moment_of_the_cell_muB": 0.0, "highest_filled_and_lowest_empty_level_on_the_mesh_from_the_vacuum_eV": [-4.94, -4.02], "binding_within_the_cluster_lifted_off_and_frozen_eV": 6.83, "binding_of_that_frozen_cluster_to_the_slab_eV": 4.58, "distance_to_its_periodic_image_ang": 9.7, "atoms_from_its_middle_ang": ["Pd -1.49 -0.86 -0.49", "Pd -0.01 1.72 -0.50", "Pd 1.49 -0.87 -0.50", "Pd 0.01 0.01 1.49"], "nearest_slab_atoms_ang": ["S 0.00 0.00 -1.94", "S -1.66 2.81 -1.88", "S 1.60 -2.84 -1.88", "S -3.26 0.03 -1.88", "S -1.60 -2.84 -1.88", "S 1.66 2.81 -1.88", "S 3.26 0.03 -1.88", "Mo 0.00 1.87 -3.44", "Mo 1.62 -0.94 -3.44", "Mo -1.63 -0.94 -3.43"]}}, "states_in_HSE06+D3(BJ)": {"flat": {"moment_of_the_cell_muB": 0.0, "highest_filled_and_lowest_empty_level_on_the_mesh_from_the_vacuum_eV": [-5.4, -3.64]}, "heaped": {"moment_of_the_cell_muB": 0.0, "highest_filled_and_lowest_empty_level_on_the_mesh_from_the_vacuum_eV": [-5.32, -3.72]}, "clean slab": {"band_edges_from_the_vacuum_on_a_3x3_mesh_through_Gamma_eV": [-6.38, -4.23]}, "D3's_part_of_heaped_less_flat_which_can_jump_with_coordination_eV": 0.27}, "beyond_DFT": "RPA single points on r²SCAN+rVV10's structures put the heaped cluster +0.05 eV from the flat one. They take PBEsol's orbitals without spin, a cutoff of 570 eV, a screening cutoff of 300 eV and the same k-mesh, and their convergence in those wasn't tested.", "lone_adatom": {"binding_against_the_free_atom_eV": {"r²SCAN+rVV10": 2.64, "PBEsol": 2.78, "rev-vdW-DF2": 2.34, "HSE06+D3(BJ)": 2.28}, "in_r²SCAN+rVV10": {"each_atom's_nearest_in_the_slab_ang": ["S 2.32, S 2.32, S 2.32"], "heights_over_the_clean_slab's_highest_atom_but_H_ang": [1.32], "largest_move_of_a_slab_atom_but_H_ang": 0.13, "bader_charge_e": 0.22, "atoms'_Hirshfeld_moments_muB": [0.0], "moment_of_the_cell_muB": 0.0, "highest_filled_and_lowest_empty_level_on_the_mesh_from_the_vacuum_eV": [-5.69, -3.92]}}, "free_atom's_unpaired_electrons": {"r²SCAN+rVV10": 0.0, "PBEsol": 0.0, "rev-vdW-DF2": 0.0, "HSE06+D3(BJ)": 0.0}, "bulk_metal_cohesive_energy_eV": {"r²SCAN+rVV10": 4.44, "PBEsol": 4.44, "rev-vdW-DF2": 4.02}, "clean_slab_in_r²SCAN+rVV10": {"band_edges_from_the_vacuum_on_a_3x3_mesh_through_Gamma_eV": [-6.16, -4.39]}, "other_runs": "Those of the lone adatom, the clean slab and the other references are in this pair's record of two atoms, and each smaller cluster's in its own.", "notes_on_the_results": {"doubts": ["The program questioned the state or energy of the heaped cluster of 3 in PBEsol (reoriented_spins)."]}, "run_times": ["relaxations with a learned potential, and not DFT, 5 runs (52 atoms): 1 to 20 s each on one shared H100.", "search for a cluster's structures on the learned potential PET-MAD-S v1.6.0 (52 atoms): 154 s on 8 vCPUs (Intel Xeon).", "search for a cluster's structures on the learned potential PET-OMat-S v1.0.0 (52 atoms): 145 s on 8 vCPUs (Intel Xeon).", "r²SCAN+rVV10 points of a first look at a cluster, in the DFT code, 8 runs (52 atoms): 74 to 260 s each on 8 vCPUs (AMD EPYC, AMD EPYC 9755, Intel Xeon).", "r²SCAN+rVV10 points of a first look at a cluster (first steps chosen on PET-MAD-S v1.6.0, corrected to them), in the DFT code, 6 runs (52 atoms): 88 to 273 s each on 8 vCPUs (AMD EPYC, AMD EPYC 9755, Intel Xeon).", "r²SCAN+rVV10 points of a first look at a cluster (first steps chosen on PET-OMat-S v1.0.0, corrected to them), in the DFT code, 4 runs (52 atoms): 70 to 190 s each on 8 vCPUs (AMD EPYC, Intel Xeon).", "r²SCAN+rVV10 points that relax a cluster (first steps chosen on PET-OMat-S v1.0.0, corrected to them), in the DFT code, 2 runs (52 atoms): 64 to 209 s each on 8 vCPUs (AMD EPYC 9755, Intel Xeon).", "r²SCAN+rVV10 points that relax a cluster, in the DFT code, 2 runs (52 atoms): 30 to 92 s each on 8 vCPUs (AMD EPYC, Intel Xeon).", "r²SCAN+rVV10 points that relax a cluster (first steps chosen on PET-MAD-S v1.6.0, corrected to them), in the DFT code, 4 runs (52 atoms): 48 to 122 s each on 8 vCPUs (AMD EPYC, AMD EPYC 9755, Intel Xeon).", "r²SCAN+rVV10 points that relax a cluster, with the search for lower states (first steps chosen on PET-OMat-S v1.0.0, corrected to them), in the DFT code (52 atoms): 161 s on 16 vCPUs (AMD EPYC 9R45).", "r²SCAN+rVV10 points that relax a cluster, with the search for lower states (first steps chosen on PET-MAD-S v1.6.0, corrected to them), in the DFT code, 2 runs (52 atoms): 192 to 382 s each on 16 vCPUs (AMD EPYC, AMD EPYC 9755).", "PBEsol points that relax a cluster, with the search for lower states (first steps chosen on PET-OMat-S v1.0.0, corrected to them), in the DFT code (52 atoms): 166 s on 16 vCPUs (Intel Xeon).", "rev-vdW-DF2 points that relax a cluster, with the search for lower states (first steps chosen on PET-OMat-S v1.0.0, corrected to them), in the DFT code (52 atoms): 132 s on 16 vCPUs (Intel Xeon).", "HSE06+D3(BJ) single point of a cluster on its slab, with the search for lower states, in the DFT code, 2 runs (52 atoms): 715 to 993 s each on 32 vCPUs (AMD EPYC 9755, Intel Xeon).", "r²SCAN+rVV10 single points of a cluster lifted off its slab, with the search for lower states, in the DFT code, 2 runs (4 atoms): 121 to 151 s each on 8 vCPUs (AMD EPYC 9755).", "PBEsol points that relax a cluster, with the search for lower states (first steps chosen on PET-MAD-S v1.6.0, corrected to them), in the DFT code (52 atoms): 134 s on 16 vCPUs (Intel Xeon).", "rev-vdW-DF2 points that relax a cluster, with the search for lower states (first steps chosen on PET-MAD-S v1.6.0, corrected to them), in the DFT code (52 atoms): 106 s on 16 vCPUs (AMD EPYC 9R45).", "RPA single points on PBEsol's orbitals in the DFT code (52 atoms): 6,613 s on one H100."]}